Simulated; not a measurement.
{"formula": "LaMgRuIn3", "space_group": "Pmma", "property": "orbital make-up of the electronic states", "method": {"name": "r²SCAN, with Löwdin's projections of the states", "program": "our DFT code", "known_error": "In our tests on 61 crystals, our DFT code and VASP agreed within 0.05 eV on a centre and 1 point on a share nine times in ten, but another choice of orbitals often changes a share by 10 to 60% of itself, and typically moves a centre by 0.1 eV, or by 0.3 for an early metal's d and 0.7 for a metal's p."}, "notes": ["Our DFT code projects the states on free atoms' orbitals, made orthogonal by Löwdin's method, and our own script averages over energy, so counts and shares are approximate.", "A shell's centre is the mean energy of the middle 80% of its filled states, over all its element's atoms, and its marks are the means around their 10% and 90% points. Its count includes its share of the bonds, so a formally empty shell has one too.", "Energies are from the Fermi level, and states are counted down to −12 eV, or −17 for La 5d, In 5s and In 5p. A shell may have gaps between its marks, so its centre is a mean and needn't be a level. Weight in a distant band can pull a mark far out, and the centre too.", "Densities of states are of both spins, and are converged to about 5%, except beside narrow peaks and in dips. Those at the Fermi level are averaged over about 0.1 eV, so beside a steep edge they take in its tail.", "The rest of the states lies in shells that aren't named, such as most elements' outer s, or in no orbital, as between the atoms. Most metals' empty p shells aren't projected on, so their neighbours' counts and shares take in part of that weight.", "The d shell of La is wide enough to take in part of the neighbours' states, so its weight in the filled states and at the Fermi level can be too high.", "The f shell of La is empty in the free atom, so its count is mixed in from other states, and its weight in the filled states and at the Fermi level depends much on the projection.", "These states are calculated without spin–orbit coupling, which would split In 5p."], "structure": {"cell": {"a": 8.561, "b": 4.449, "c": 7.208}, "sites": [["La", "2e", 0.25, 0, 0.4138], ["Mg", "2a", 0, 0, 0], ["Ru", "2e", 0.25, 0, 0.775], ["In", "2f", 0.25, 0.5, 0.0474], ["In", "4j", 0.0516, 0.5, 0.7022]], "relaxed_in": "r²SCAN", "starting_structure": "a guess, made by putting other elements into another crystal's structure, and relaxing or resizing it with learned potentials"}, "values": {"filled_shells": {"La 5d": {"electrons_per_atom": 2.2, "centre_eV": -2.29, "lower_mark_eV": -5.7, "upper_mark_eV": -0.4}, "La 4f": {"electrons_per_atom": 0.2, "centre_eV": -1.34, "lower_mark_eV": -3.1, "upper_mark_eV": -0.2}, "Ru 4d": {"electrons_per_atom": 7.6, "centre_eV": -1.87, "lower_mark_eV": -3.3, "upper_mark_eV": -0.7}, "In 5s": {"electrons_per_atom": 1.1, "centre_eV": -5.75, "lower_mark_eV": -8.1, "upper_mark_eV": -2.3}, "In 5p": {"electrons_per_atom": 2.2, "centre_eV": -2.67, "lower_mark_eV": -6.4, "upper_mark_eV": -0.5}}, "states_at_the_fermi_level_per_eV_per_atom": 0.5, "mean_states_per_eV_per_atom_in_ranges_from_the_fermi_level": {"−1.5 to 0 eV": 0.65, "−0.3 to 0 eV": 0.54, "0 to 0.3 eV": 0.49, "0 to 1.5 eV": 0.39}, "shares_at_the_fermi_level_percent": {"In 5p": 41, "Ru 4d": 22, "La 5d": 21, "In 5s": 4, "La 4f": 3, "the rest": 8}, "states_at_the_fermi_level_per_eV_per_atom_of_its_element": {"La 5d": 0.62, "La 4f": 0.088, "Ru 4d": 0.67, "In 5s": 0.038, "In 5p": 0.41}}, "ground_state": {"method": "r²SCAN", "program": "our DFT code", "energy_above_hull_meV_per_atom": 0, "magnetic_order": "none"}, "notes_on_the_results": {"notes": ["Within 1.5 eV of the Fermi level the density of states, per eV and atom and averaged over about 0.1 eV, is highest (0.91) at −1.10 eV. Within 1.5 eV of the Fermi level it is lowest (0.12) at +0.95 eV."]}, "run_times": {"this_property": ["Our DFT code, r²SCAN single point with density of states (12 atoms, 160 k-points, 1,080-point k-mesh for the density of states): 36 s on 16 vCPUs (AMD EPYC)."]}}